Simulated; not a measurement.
{"formula": "CaB2S4", "space_group": "Cccm", "property": "lattice thermal conductivity", "of": {"temperature_K": 300}, "method": {"name": "the phonons' Boltzmann equation with three-phonon, four-phonon and isotope scattering, and wave-like tunnelling between branches, on forces from r²SCAN", "program": "The DFT code, phono3py 4.13 and FourPhonon 1.3, with our own scripts for the force constants", "known_error": "In our test of r²SCAN near 300 K on 44 crystals that are bonded in three dimensions, it lay typically 13% above single crystals' measured values and 50% above polycrystals', and one in ten was off by a factor of 2."}, "notes": ["The crystal is taken as perfectly ordered, and any mixing of its elements on one kind of site, as in a solid solution, would usually lower the conductivity, and greatly if their masses differ widely.", "The conductivity is a mean over directions, for the perfect lattice as it is at 0 K, whether or not that survives to this temperature.", "The force constants were fitted to the forces in 100 randomly displaced supercells, with Born charges found by perturbation theory with r²SCAN.", "The strongest bonds set the cubic forces' share, which says little of a loosely held atom.", "The carriers' medians are weighted by the heat that each mode carries, and that of the free path needn't be the product of the other two. These medians follow whichever modes still carry the heat, so more scattering can raise them.", "The carriers' speed along a direction is only its part that way, and the figures that name no direction are of the mean.", "Branches are counted from the lowest at each wavevector.", "The phonons' mesh has 550 wavevectors, and a listed mode's share of the heat is that of all its equivalent wavevectors together. The modes nearest Γ also stand for the longer waves that the mesh misses, so their shares, and those of the lowest frequencies, depend on the mesh.", "Tunnelling between branches is in the conductivity, and is left out of the shares of the heat and of the medians.", "An element's sites are numbered in the order in which the structure lists them.", "Wavevectors q are in the reciprocal axes of the conventional cell.", "The remaining notes are on the crystal's structure and ground state.", "The gap in r²SCAN is typically 20 to 30% too narrow, by our tests."], "values": {"conductivity_W_per_m_K": 9.0, "conductivity_by_axis_W_per_m_K": {"a": 18, "b": 4.5, "c": 4.1}, "isotopically_pure_conductivity_W_per_m_K": 9.4, "conductivity_in_100_nm_grains_W_per_m_K": 6.5, "conductivity_by_axis_within_one_100_nm_grain_W_per_m_K": {"a": 14, "b": 3.2, "c": 2.8}, "frequency_below_which_heat_is_carried_in_100_nm_grains_cm-1": {"50%": 141, "90%": 286}, "percent_of_heat_by_the_lowest_three_branches_in_100_nm_grains": 34, "lattice_thermal_diffusivity_mm2_per_s": 5.1, "isochoric_heat_capacity_MJ_per_m3_K": 1.76, "heat_carriers": {"median_free_path_nm": 21, "median_speed_km_per_s": 3.7, "median_lifetime_ps": 5.6, "percent_of_heat_capacity_that_carries_half_the_heat": 3.3}, "heat_carriers_along_the_best_direction": {"median_speed_km_per_s": 3.6, "median_lifetime_ps": 4.6, "percent_of_heat_capacity_that_carries_half_the_heat": 3.0}, "heat_carriers_along_the_worst_direction": {"median_speed_km_per_s": 2.4, "median_lifetime_ps": 8.5, "percent_of_heat_capacity_that_carries_half_the_heat": 0.5}, "frequency_below_which_heat_is_carried_cm-1": {"50%": 105, "90%": 273}, "percent_of_heat_by_frequency_cm-1": {"0 to 50": 15, "50 to 100": 33, "100 to 150": 17, "150 to 200": 10, "200 to 250": 10, "250 to 300": 10, "300 to 350": 2, "over 350": 3}, "percent_of_heat_by_branch": {"1": 12, "2": 16, "3": 19, "4": 4, "5": 5, "6": 2, "7 to 42": 43}, "modes_that_carry_the_most_heat": [{"branch": 3, "at": "q = (1/11, 0, 0)", "equivalent_wavevectors": 2, "frequency_cm-1": 50, "speed_km_per_s": 8.3, "lifetime_ps": 86, "percent_of_heat": 6.5}, {"branch": 3, "at": "q = (1/11, 0, 1/5)", "equivalent_wavevectors": 4, "frequency_cm-1": 58, "speed_km_per_s": 7.0, "lifetime_ps": 24, "percent_of_heat": 2.5}, {"branch": 2, "at": "q = (1/11, 1/5, 0)", "equivalent_wavevectors": 4, "frequency_cm-1": 40, "speed_km_per_s": 4.3, "lifetime_ps": 34, "percent_of_heat": 1.4}, {"branch": 2, "at": "q = (1/11, 0, 1/5)", "equivalent_wavevectors": 4, "frequency_cm-1": 40, "speed_km_per_s": 4.4, "lifetime_ps": 33, "percent_of_heat": 1.4}, {"branch": 3, "at": "q = (1/11, 1/5, 0)", "equivalent_wavevectors": 4, "frequency_cm-1": 60, "speed_km_per_s": 7.2, "lifetime_ps": 12, "percent_of_heat": 1.4}, {"branch": 3, "at": "q = (0, 1/5, 0)", "equivalent_wavevectors": 2, "frequency_cm-1": 40, "speed_km_per_s": 5.8, "lifetime_ps": 30, "percent_of_heat": 1.4}, {"branch": 3, "at": "q = (0, 0, 1/5)", "equivalent_wavevectors": 2, "frequency_cm-1": 41, "speed_km_per_s": 5.9, "lifetime_ps": 29, "percent_of_heat": 1.3}, {"branch": 3, "at": "q = (1/11, 1/5, 1/5)", "equivalent_wavevectors": 8, "frequency_cm-1": 67, "speed_km_per_s": 6.3, "lifetime_ps": 8.2, "percent_of_heat": 1.3}], "heat_capacity_weighted_anharmonic_linewidth_percent_of_frequency": 1.1, "cubic_forces_at_classical_thermal_displacements_percent_of_harmonic": 15, "four_phonon_percent_of_heat_carrying_phonons_scattering": 7, "tunnelling_percent_of_conductivity": 3}, "structure": {"cell": {"a": 5.179, "b": 9.852, "c": 9.879}, "sites": [["Ca", "4a", 0, 0, 0.25], ["B", "8l", 0.0004, 0.2549, 0], ["S", "8k", 0.25, 0.25, 0.1454], ["S", "8l", 0.2427, 0.8955, 0]], "relaxed_in": "r²SCAN", "starting_structure": "a guess, made by putting other elements into another crystal's structure, and relaxing or resizing it with learned potentials"}, "ground_state": {"method": "r²SCAN", "program": "dft", "energy_above_hull_meV_per_atom": 0, "magnetic_order": "none"}, "notes_on_the_results": {"notes": ["The conductivity would be 9% higher without four-phonon scattering, and 1% lower in the relaxation-time approximation.", "Our own correction for the longest sound waves, which phono3py's mesh samples poorly, gives 9% of the conductivity.", "The grains' walls are taken to scatter every phonon. The conductivity in grains includes 0.26 W/(m K) of tunnelling, which was calculated again with the walls' scattering added to the modes' widths. The values by axis within one grain include tunnelling.", "By the fitted force constants, the lowest optical mode at Γ is 88 cm⁻¹, moving the atoms mostly along b, with 85% of its kinetic energy on S (51% on S2 and 35% on S1) and 14% on B; and the lowest mode of the waves that double the cell, at q = (0, 0, 1/2), is 49 cm⁻¹, moving the atoms mostly along b, with 69% of its kinetic energy on S (35% on S2 and 34% on S1), 20% on Ca and 11% on B. A mode can be low because its atoms are heavy, so these shares needn't show which atom is held most loosely.", "A separate calculation of its harmonic spectrum, by frozen waves, found no imaginary mode at its own wavevectors."]}, "run_times": {"this_property": ["Drawing of randomly displaced supercells: 1 s on 4 vCPUs (AMD EPYC).", "r²SCAN single point, 92 runs: from 5 s (56 atoms, 2×2×2 k-mesh) to 21 s (70 atoms, 2×2×2 k-mesh) on 16 vCPUs, summing to 15 min.", "r²SCAN single point, 12 runs (42 atoms, 2×2×2 k-mesh): 16 to 18 s each on 4 vCPUs (AMD EPYC), summing to 3.5 min.", "r²SCAN DFPT permittivity and Born charges with their ground state (14 atoms, 81 k-points, further k-points of its own for the field's response): 16 s on 16 vCPUs (AMD EPYC).", "phono3py and FourPhonon, phonon Boltzmann transport with three-phonon scattering and randomly sampled four-phonon processes, after a fit of force constants to given forces (14 atoms, 550 three-phonon q-points): 5.0 min on 16 vCPUs (Intel Xeon).", "Together these used 5.7 vCPU-hours."]}}